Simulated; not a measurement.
{"what": "One Kr atom of 25 eV hits bare α-quartz SiO₂(0001), closed by siloxane bridges, along the normal, as an ion from a plasma would", "aimed_at": "a point 0.1 Å from the highest Si atom", "series": "Other records change one of the energy, the projectile, the angle, the aim and the surface.", "method": "Born–Oppenheimer dynamics on r²SCAN forces from plane-wave PAW DFT in VASP, at a cutoff of 400 eV, with the PAW files Si_GW, O_GW_new, H_GW and Kr_GW, the Γ point, Gaussian smearing of 0.08 eV and no dipole correction. Our script moved the atoms by velocity Verlet, with a varying time step. The slab was relaxed in r²SCAN, to forces of 0.03 eV/Å, and starts at rest, with no thermal or zero-point motion. The Kr arrives as a neutral atom with 25 eV far from the surface, and stands for an ion that has been neutralised on its way in. The atoms at the slab's back are on weak springs, with friction and a mass of at least 16 daltons, so that they take up the shock as a deep solid would. Atoms over 4.8 Å to the side of the first contact have a weaker friction, which takes up what would have spread sideways, unless the projectile has touched them or they're off their sites. Spin-polarised states are tried as atoms come loose. They're also tried every 70 steps while a bond is broken. If a trial's state is lower, and the atom or group that gains the moment is loose, that gets the difference back as motion, having been pulled back by too high a state. Otherwise the difference is lost. Whatever comes clear of the slab is taken out of the cell, and its energy is corrected for the rest of its way by calculating it and the slab apart. The run ends 60 fs after the last atom had 1 eV or was on its way out, or at a limit of time or steps. It goes on for up to 510 fs after the hardest collision while a halogen, or a projectile heavier than He, is driven in and most of the energy is potential, since it may then rebound. This one first stopped at 244 fs, and was continued in case a displaced atom had been slow only at its turning point. If a bond has changed, an atom other than H is over 2 Å from its place, or the slab has gained or lost an atom, it's then relaxed with its back held, which is a sudden quench.", "surface": "The slab was cut from the bulk crystal, with five planes of Si. Its lowest layers are held at the bulk's places, and their cut bonds are capped with OH. Its top was annealed with the learned potential PET-MAD-S 1.6, and r²SCAN+rVV10 then chose among several forms. Its highest filled level lies at its back. The cell is Si₃₅O₇₇H₁₄, over 144 Å², and 7.9 Å thick. Here only 49 atoms count as its back, and the rest are free.", "known_errors": "This is one trajectory, and no yield or mean. The first collision changes smoothly with the aim and the energy, but what leaves and what damage stays can change wholly with a shift of a few tenths of an Å, as a real surface's vibrations would bring. The surface is undamaged, where one under a plasma is soon disordered. The electrons stay in their ground state, so an ion's neutralisation energy and any heating of the electrons are left out. The usual cells' sizes and frictions were tested with the learned potential NEP89 and a ZBL repulsion, on 780 impacts of Ar at 25 to 75 eV on 13 surfaces, against cells of about 800 to 1,500 atoms, which for the amorphous ones were wider but no deeper. The projectile's fate was the same in 97%, and the energy that it kept differed by a mean 0.4% of the impact's. Where either cell lost an atom off its top, both lost as many in about 70%. The counts of broken bonds differed by 28% of their mean. This sort of impact hasn't been checked against measurements.", "depths": "Depths count down from the host's top, which is the highest atom of its own elements in the slab at rest, outside any loose molecule, and are negative above that. Bonds are judged by distance.", "first_atoms_near_the_line_of_flight_in_r²SCAN": [{"atom": "O", "depth_Å": 0.0, "off_the_line_by_Å": 1.57, "bonded_to": "2 Si", "its_shortest_bond_Å": 1.61, "Bader_charge_e": -1.6}, {"atom": "O", "depth_Å": 0.06, "off_the_line_by_Å": 1.51, "bonded_to": "2 Si", "its_shortest_bond_Å": 1.6, "Bader_charge_e": -1.6}, {"atom": "Si", "depth_Å": 0.63, "off_the_line_by_Å": 0.1, "bonded_to": "4 O", "its_shortest_bond_Å": 1.61, "Bader_charge_e": 3.21}, {"atom": "O", "depth_Å": 0.24, "off_the_line_by_Å": 1.47, "bonded_to": "2 Si", "its_shortest_bond_Å": 1.61, "Bader_charge_e": -1.61}], "outcome_in_r²SCAN": "The Kr is reflected, and keeps 1.03 eV (4.1% of its energy). Nothing else leaves within 547 fs. No bond is left broken or new.", "the_trajectory_in_r²SCAN": {"fs": 547, "steps": 199, "the_projectile's_greatest_depth_Å": -0.69, "its_closest_approaches_Å": {"O": 2.11, "Si": 1.74}, "what_came_clear": [{"what": "Kr", "through": "the top", "clear_after_fs": 185, "kinetic_energy_far_away_eV": 1.03, "degrees_from_the_normal": 23, "turned_by_degrees": 157, "cost_of_the_rest_of_its_way_when_taken_out_eV": 0.03}], "greatest_kinetic_energy_of_one_of_the_slab's_atoms_eV": {"Si": {"in_the_trajectory": 2.93, "from_a_head-on_collision_of_two_free_atoms": 18.8}, "O": {"in_the_trajectory": 3.66, "from_a_head-on_collision_of_two_free_atoms": 13.46}}, "where_the_energy_is_at_the_end_eV": {"the_motion_of_all_that_left": 1.03, "the_motion_of_all_that_stayed": 2.56, "potential_energy": 4.53, "taken_up_by_friction": 17.29, "lost_by_the_total's_error": -0.41}, "some_steps": {"columns": ["fs", "the projectile's depth, Å", "its kinetic energy, eV", "its nearest atom, Å", "the slab's kinetic energy, eV", "the potential energy, eV"], "rows": [[1.3, -3.25, 25.03, "O 3.61", 0.0, -0.03], [9.8, -2.6, 24.84, "O 3.04", 0.0, 0.14], [18.4, -1.96, 23.36, "O 2.53", 0.04, 1.56], [29.1, -1.24, 14.9, "Si 1.91", 1.43, 8.59], [35.0, -0.95, 6.65, "Si 1.74", 5.1, 13.18], [64.9, -0.74, 0.35, "Si 2.68", 11.91, 12.4], [106.8, -1.18, 0.93, "O 2.81", 8.29, 14.09], [147.7, -1.75, 1.06, "O 3.58", 6.65, 13.28], [187.7, null, null, null, 7.28, 11.17], [523.0, null, null, null, 2.72, 4.86]]}}, "the_hardest_collision": {"about": "The step with the greatest force on the projectile, before anything had left. Its potential energy counts from the slab at rest and the projectile far away, and is a single point in each method on r²SCAN's structures.", "fs": 35.0, "depth_Å": -0.95, "nearest_atom": "Si", "distance_Å": 1.74, "r²SCAN_force_eV_per_Å": 33.4, "the_projectile's_kinetic_energy_eV": 6.65, "potential_energy_eV": {"r²SCAN": 13.18, "r²SCAN+rVV10": 12.99, "PBEsol": 12.6, "RPBE": 13.99}, "the_methods'_spread": "1.39 eV, which is 6% of the impact's energy"}, "starting_structure": {"about": "36 atoms at and beneath the first contact, relaxed in r²SCAN. All places are in Cartesian Å, with x and y from the aim, and z from the host's top. The line of flight crosses x = y = 0 at z = -0.63.", "cell": [[6.439, 11.153, 0.0], [-12.878, 0.0, 0.0], [0.0, 0.0, 21.9]], "r²SCAN_gap_on_these_k-points_eV": 6.5, "atoms": ["O -1.55 0.26 0.00", "O 3.05 -1.33 0.00", "O 2.13 3.45 0.00", "O -0.63 -4.52 0.00", "O 0.44 -1.45 -0.06", "O -0.49 3.33 -0.06", "O -4.16 0.15 -0.06", "O 4.11 1.74 -0.06", "O 0.95 1.12 -0.24", "O -2.74 -2.06 -0.24", "O 1.86 -3.66 -0.24", "O -3.65 2.72 -0.24", "Si -0.09 -0.03 -0.63", "Si 3.59 3.15 -0.63", "Si -1.01 4.75 -0.63", "Si -4.69 1.56 -0.63", "Si -3.78 -3.22 -0.63", "Si 1.78 -2.10 -0.64", "Si 0.86 2.68 -0.64", "Si -2.82 -0.50 -0.64", "Si 4.51 -1.63 -0.64", "Si 0.83 -4.81 -0.63", "O -0.23 -0.13 -2.25", "O 3.45 3.06 -2.25", "O -1.14 4.65 -2.25", "O 4.37 -1.72 -2.25", "O 1.82 -1.94 -2.27", "O -2.78 -0.34 -2.27", "O 0.90 2.85 -2.27", "Si -1.48 -0.44 -3.23", "Si 2.20 2.74 -3.23", "Si 3.12 -2.04 -3.23", "O -1.49 -1.93 -3.86", "O 2.19 1.26 -3.86", "O -2.41 2.85 -3.86", "O -1.39 0.56 -4.49"]}, "run_times": ["r²SCAN relaxation in VASP (126 atoms): 1,041 s on 32 vCPUs (AMD EPYC).", "single points of a free atom or molecule in VASP, in several spin states (r²SCAN) (1 atoms): 33 s on 16 vCPUs (AMD EPYC).", "a leg of a r²SCAN trajectory in VASP, 2 runs (127 atoms): 3,953 to 5,506 s each on 32 vCPUs (AMD EPYC).", "r²SCAN relaxation in VASP, after an impact (126 atoms): 2,313 s on 32 vCPUs (AMD EPYC).", "single points in VASP (r²SCAN, r²SCAN+rVV10, PBEsol, RPBE), 2 runs (126 to 127 atoms): 243 to 503 s each on 32 vCPUs (AMD EPYC).", "single points of a free atom or molecule in VASP, in several spin states (r²SCAN, r²SCAN+rVV10, PBEsol, RPBE) (1 atoms): 46 s on 16 vCPUs (AMD EPYC).", "r²SCAN single point in VASP, with Bader's charges by critic2 (126 atoms): 209 s on 32 vCPUs (Intel Xeon)."]}